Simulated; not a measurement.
{"material": "C2/c Nb₂O₅(100) on I4/mmm Bi₂O₂Te(112)", "family": "junctions of semiconductors and insulators", "design": {"substrate": "Bi2O2Te", "film": "Nb2O5", "fit": 1}, "method": "One abrupt interface between two stoichiometric slabs in vacuum, at 0 K, with the film strained to the substrate. Indices are on the axes of each space group's standard setting. Each crystal was relaxed beforehand in r²SCAN+rVV10 in VASP. The learned potential PET-MAD ranked its faces and endings, and with D3 chose the arrangement, and but for magnetic metals and some other magnets set the film's thinning and inner displacements and each slab's far face, which DFT holds as they are. r²SCAN+rVV10 in our DFT code (PAW, 480 eV, dipole correction) relaxed up to 6 Å on each side of the interface, and the same atoms of each slab alone, for up to three pairs of endings. The values are those of the pair with the highest work of separation less the cost of its two cuts, which is the potential's less what the bare slabs gain in DFT. Band edges are those of the unstrained bulk crystals in HSE06, plus any spin–orbit shift, lined up by the atoms' potentials in each slab's middle, and followed to the interface along any field there. The spin–orbit shifts of Bi₂O₂Te are HSE06's own, on that build. They're how far the whole zone's edges move, against the mean potential, when the coupling is turned on. The spin–orbit shifts of Nb₂O₅ are from r²SCAN in VASP.", "check_against_measurements": {"summary": "The valence offsets were compared with published measurements on 103 pairs, whatever face was measured, and the conduction offsets on 40, many of them derived from measured gaps. They were 0.91 and 0.93 eV off (root mean square). Half of the valence offsets were within 0.38 eV, but 19 missed by over 1 eV, and the worst by 3.9 eV. Sorted afterwards, those with a face that is said to be made neutral by a partly filled plane, or with a warning of a field, did no better than predicting no change, and those with a gap of over 6 eV were about 1.2 eV off. The work and the dipole are unchecked. About a fifth of the library was added after this comparison: most of its magnets, ordered alloys and semimetals, every crystal of over 24 atoms, and those with Pr, Nd or a noble gas.", "properties": {"valence offset": {"bar": "missed, with a mean error in a change of 0.92 eV, against a bar of 0.35 and 1.76 for predicting no change", "least_change_taken_as_resolved": "0.95 eV"}, "conduction offset": {"bar": "missed, with a mean error in a change of 0.70 eV, against a bar of 0.35 and 1.42 for predicting no change", "least_change_taken_as_resolved": "0.95 eV"}}}, "known_limit": "Our DFT code often warns that a k-mesh, which is shifted off Γ, lacks the crystal's symmetry. For 107 bulk crystals with that warning, the HSE06 gaps were within 0.1 eV of VASP's. Its effect on the slabs is untested.", "warnings": ["Nothing tests how far the two crystals would react in time, or whether this interface could be grown. Other faces, endings or oxygen contents can give very different values."], "caution": "Some of these results are doubtful; see the notes after them.", "substrate": {"formula": "Bi2O2Te", "space_group": "I4/mmm", "lattice_lengths_A": [3.98, 3.98, 12.696], "face": "(112)", "cells_in_the_ending": 1, "outer_planes_before_relaxing": "Bi, O₂Te at 0.8 Å, Bi at 1.6 Å, Bi at 2.6 Å", "on_the_relaxed_bare_face": "each element's outermost atom lies at a depth of 0.0 Å for Bi, 0.3 Å for Te and 0.5 Å for O", "hse06_gap_eV": 0.1, "r2scan_rvv10_gap_without_spin_orbit_coupling_eV": 0.18, "spin_orbit_coupling_included": true, "bare_ionisation_energy_eV": 4.63, "bare_electron_affinity_eV": 4.53}, "film": {"formula": "Nb2O5", "space_group": "C2/c", "lattice_lengths_A": [12.77, 4.868, 5.545], "face": "(100)", "cells_in_the_ending": 1, "outer_planes_before_relaxing": "O₂, Nb₂ at 0.8 Å, O₂ at 1.2 Å, O₂ at 2.5 Å", "on_the_relaxed_bare_face": "each element's outermost atom lies at a depth of 0.0 Å for O and 1.0 Å for Nb", "note": "The lattice lengths are the unstrained crystal's, and the bare levels the strained film's.", "hse06_gap_eV": 4.1, "r2scan_rvv10_gap_without_spin_orbit_coupling_eV": 3.09, "spin_orbit_coupling_included": true, "bare_ionisation_energy_eV": 8.81, "bare_electron_affinity_eV": 4.72}, "fit": "3 cells of Nb₂O₅(100) on 2 of Bi₂O₂Te(112), with [001] along [1-10], in 78.2 Å² and 216 atoms; the film is strained by +1.5% and −4.9% in the plane and +1.3% along its normal", "values": {"valence_offset_eV": -3.59, "conduction_offset_eV": 0.41, "work_of_separation_J_per_m2": 0.45, "shortest_distance_across_A": 2.36, "interface_dipole_eV": 0.59, "alignment": "straddling (type I), with the lower conduction edge in Bi₂O₂Te and the higher valence edge in Bi₂O₂Te"}, "standard_errors": {"valence_offset_eV": 0.2, "conduction_offset_eV": 0.2, "interface_dipole_eV": 0.2}, "definitions": {"valence_offset_eV": "The film's valence edge less the substrate's.", "conduction_offset_eV": "The film's conduction edge less the substrate's.", "work_of_separation_J_per_m2": "The energy to part the interface into two relaxed slabs, with the film still strained.", "shortest_distance_across_A": "The shortest distance between an atom of the substrate and one of the film.", "interface_dipole_eV": "How far joining raises the film's levels against the substrate's, from where a common vacuum level puts them.", "standard_errors": "Rough allowances for tied endings, a field in a slab, charge in r²SCAN's bands or a semimetal's gap on the k-mesh. They aren't statistical, and leave out the method's own error."}, "search": ["the learned potential PET-MAD, with D3's dispersion, relaxed 32 placings, and has a work of separation of 0.57 J/m² for this one", "Bi₂O₂Te ends, before relaxing and in one cell of its face, in Bi, O₂Te at 0.8 Å, Bi at 1.6 Å, Bi at 2.6 Å", "Nb₂O₅ ends, before relaxing and in one cell of its face, in O₂, Nb₂ at 0.8 Å, O₂ at 1.2 Å, O₂ at 2.5 Å"], "other_endings": [], "bonding": "shortest distance across 2.36 Å (O–Bi, the film's atom first); contacts within 1.17 times their covalent radii and 0.7 Å of both atoms' shortest: O–Bi 1.3 per nm² at 2.36 Å, Nb–Te 2.6 per nm² at 3.14–3.50 Å, Nb–Bi 1.3 per nm² at 3.48 Å", "structure": {"cell_A": [[5.628, 0.0, 0.0], [0.0, 13.888, 0.0], [0.0, 0.0, 56.0]], "symbols": "Bi O O Te Bi Bi O O Te Bi Bi O O Te Bi Bi O O Te Bi Bi O O Te Bi Bi O O Te Bi Bi O O Te Bi Bi O O Te Bi Bi O O Te Bi Bi O O Te Bi Bi O O Te Bi Bi O O Te Bi Bi O O Te Bi Bi O O Te Bi Bi O O Te Bi Bi O O Te Bi Bi O O Te Bi Bi O O Te Bi O O Nb Nb O O O O O O Nb Nb O O O O Nb Nb O O O O O O Nb Nb O O O O Nb Nb O O O O O O Nb Nb O O O O Nb Nb O O O O O O Nb Nb O O O O Nb Nb O O O O O O Nb Nb O O O O Nb Nb O O O O O O Nb Nb O O O O Nb Nb O O O O O O Nb Nb O O O O Nb Nb O O O O O O Nb Nb O O O O Nb Nb O O O O O O Nb Nb O O", "substrate_atoms": 90, "positions_from_the_learned_potential_A": [[2.81, 0.49, 7.27], [4.14, 5.73, 7.71], [1.48, 5.73, 7.71], [5.62, 2.13, 7.53], [2.81, 4.11, 8.4], [5.63, 6.27, 9.24], [1.43, 4.5, 10.17], [4.2, 4.5, 10.17], [2.81, 1.05, 10.16], [5.63, 2.87, 10.9], [2.81, 5.06, 11.94], [4.22, 3.37, 12.73], [1.41, 3.37, 12.73], [0.0, 6.84, 12.73], [2.81, 1.68, 13.52], [0.0, 3.92, 14.52], [1.41, 2.23, 15.3], [4.22, 2.23, 15.3], [2.81, 5.7, 15.3], [5.63, 0.54, 16.09], [2.81, 2.78, 17.09], [4.22, 1.09, 17.88], [1.41, 1.09, 17.88], [0.0, 4.56, 17.88], [2.81, 6.34, 18.66], [0.0, 1.64, 19.66], [1.41, 6.89, 20.45], [4.22, 6.89, 20.45], [2.81, 3.42, 20.45], [5.63, 5.2, 21.24], [2.81, 0.5, 22.23], [4.22, 5.75, 23.02], [1.41, 5.75, 23.02], [0.0, 2.28, 23.02], [2.82, 4.12, 23.89], [0.01, 6.36, 24.79], [1.41, 4.7, 25.63], [4.19, 4.7, 25.64], [2.83, 1.2, 25.54], [0.0, 2.96, 26.49], [2.82, 5.1, 27.42], [4.16, 3.43, 28.05], [1.5, 3.41, 28.03], [0.03, 0.02, 28.1], [2.83, 1.71, 28.42], [2.81, 7.43, 7.27], [4.14, 12.68, 7.71], [1.48, 12.68, 7.71], [5.62, 9.07, 7.53], [2.81, 11.05, 8.4], [5.63, 13.21, 9.24], [1.43, 11.44, 10.17], [4.2, 11.44, 10.17], [2.81, 7.99, 10.16], [5.63, 9.81, 10.9], [2.81, 12.01, 11.94], [4.22, 10.31, 12.73], [1.41, 10.31, 12.73], [0.0, 13.79, 12.73], [2.81, 8.62, 13.52], [0.0, 10.87, 14.52], [1.41, 9.17, 15.3], [4.22, 9.17, 15.3], [2.81, 12.65, 15.3], [5.63, 7.48, 16.09], [2.81, 9.73, 17.09], [4.22, 8.03, 17.88], [1.41, 8.03, 17.88], [0.0, 11.51, 17.88], [2.81, 13.28, 18.66], [0.0, 8.59, 19.66], [1.41, 13.84, 20.45], [4.22, 13.84, 20.45], [2.81, 10.37, 20.45], [5.63, 12.14, 21.24], [2.81, 7.45, 22.23], [4.22, 12.7, 23.02], [1.41, 12.7, 23.02], [0.0, 9.22, 23.02], [2.83, 11.04, 23.85], [0.01, 13.17, 24.92], [1.47, 11.6, 25.58], [4.19, 11.61, 25.56], [2.8, 8.02, 25.58], [0.03, 9.66, 26.7], [2.82, 12.0, 27.32], [4.1, 10.36, 28.01], [1.49, 10.43, 28.13], [5.56, 7.18, 28.5], [2.82, 8.89, 29.01], [0.91, 0.7, 48.72], [3.72, 4.96, 48.73], [4.89, 1.5, 47.85], [2.08, 4.15, 47.84], [3.43, 2.69, 47.74], [0.62, 2.97, 47.74], [2.21, 4.77, 46.07], [5.03, 0.88, 46.07], [4.07, 3.08, 44.76], [1.26, 2.57, 44.75], [2.6, 4.03, 44.34], [5.41, 1.62, 44.34], [0.72, 4.8, 43.48], [3.54, 0.85, 43.48], [2.45, 3.17, 42.42], [5.26, 2.49, 42.42], [0.57, 3.94, 41.55], [3.39, 1.73, 41.55], [4.7, 4.86, 41.15], [1.89, 0.79, 41.17], [3.85, 2.41, 39.83], [1.02, 3.24, 39.83], [0.15, 0.79, 38.5], [2.96, 4.87, 38.49], [4.29, 1.71, 38.09], [1.46, 3.92, 38.1], [2.4, 2.49, 37.23], [5.22, 3.17, 37.23], [4.15, 0.84, 36.17], [1.32, 4.8, 36.16], [2.24, 1.64, 35.39], [5.06, 4.01, 35.34], [0.76, 2.54, 34.88], [3.59, 3.08, 34.87], [5.53, 4.75, 33.58], [2.75, 0.82, 33.67], [1.82, 3.13, 32.16], [4.6, 2.58, 31.92], [0.05, 4.1, 31.86], [2.84, 1.58, 32.0], [4.16, 4.99, 31.05], [1.31, 0.79, 31.16], [0.91, 5.33, 48.72], [3.72, 9.59, 48.73], [4.89, 6.13, 47.85], [2.08, 8.78, 47.84], [3.43, 7.32, 47.74], [0.62, 7.6, 47.74], [2.21, 9.4, 46.07], [5.03, 5.51, 46.07], [4.07, 7.71, 44.76], [1.26, 7.2, 44.75], [2.6, 8.66, 44.34], [5.41, 6.25, 44.34], [0.72, 9.43, 43.48], [3.54, 5.48, 43.48], [2.45, 7.8, 42.42], [5.26, 7.12, 42.42], [0.57, 8.57, 41.55], [3.39, 6.36, 41.55], [4.7, 9.49, 41.15], [1.89, 5.42, 41.17], [3.85, 7.04, 39.83], [1.02, 7.87, 39.83], [0.15, 5.42, 38.5], [2.96, 9.5, 38.49], [4.29, 6.34, 38.09], [1.46, 8.55, 38.1], [2.4, 7.12, 37.23], [5.22, 7.79, 37.23], [4.13, 5.46, 36.16], [1.3, 9.44, 36.15], [2.25, 6.26, 35.34], [5.07, 8.66, 35.26], [0.78, 7.21, 34.89], [3.59, 7.7, 34.9], [5.31, 9.26, 33.42], [2.69, 5.55, 33.58], [0.92, 7.16, 32.06], [3.68, 7.53, 31.5], [5.5, 8.56, 31.67], [2.7, 5.98, 31.77], [3.9, 9.89, 30.7], [1.34, 5.11, 30.72], [0.91, 9.96, 48.72], [3.72, 0.33, 48.73], [4.89, 10.76, 47.85], [2.08, 13.41, 47.84], [3.43, 11.95, 47.74], [0.62, 12.23, 47.74], [2.21, 0.14, 46.07], [5.03, 10.14, 46.07], [4.07, 12.34, 44.76], [1.26, 11.83, 44.75], [2.6, 13.29, 44.34], [5.41, 10.88, 44.34], [0.72, 0.17, 43.48], [3.54, 10.11, 43.48], [2.45, 12.43, 42.42], [5.26, 11.75, 42.42], [0.57, 13.2, 41.55], [3.39, 10.99, 41.55], [4.7, 0.23, 41.15], [1.89, 10.04, 41.17], [3.85, 11.67, 39.83], [1.02, 12.5, 39.83], [0.15, 10.05, 38.5], [2.96, 0.24, 38.49], [4.29, 10.97, 38.09], [1.46, 13.18, 38.1], [2.4, 11.74, 37.23], [5.22, 12.42, 37.23], [4.14, 10.1, 36.14], [1.32, 0.17, 36.17], [2.24, 10.88, 35.34], [5.06, 13.27, 35.33], [0.76, 11.82, 34.88], [3.59, 12.34, 34.9], [5.53, 0.08, 33.54], [2.56, 10.15, 33.58], [1.36, 12.12, 31.53], [4.22, 11.98, 32.14], [5.55, 13.43, 31.77], [2.74, 10.88, 31.87], [4.04, 0.35, 30.95], [1.27, 9.57, 30.95]], "relaxed_positions_A": [[2.81, 0.49, 7.27], [4.14, 5.73, 7.71], [1.48, 5.73, 7.71], [5.62, 2.13, 7.53], [2.81, 4.11, 8.4], [5.63, 6.27, 9.24], [1.43, 4.5, 10.17], [4.2, 4.5, 10.17], [2.81, 1.05, 10.16], [5.63, 2.87, 10.9], [2.81, 5.06, 11.94], [4.22, 3.37, 12.73], [1.41, 3.37, 12.73], [0.0, 6.84, 12.73], [2.81, 1.68, 13.52], [0.0, 3.92, 14.52], [1.41, 2.23, 15.3], [4.22, 2.23, 15.3], [2.81, 5.7, 15.3], [5.63, 0.54, 16.09], [2.81, 2.78, 17.09], [4.22, 1.09, 17.88], [1.41, 1.09, 17.88], [0.0, 4.56, 17.88], [2.81, 6.34, 18.66], [0.0, 1.64, 19.66], [1.41, 6.89, 20.45], [4.22, 6.89, 20.45], [2.81, 3.42, 20.45], [5.63, 5.2, 21.24], [2.81, 0.5, 22.23], [4.22, 5.75, 23.02], [1.41, 5.75, 23.02], [0.0, 2.28, 23.02], [2.81, 4.11, 23.88], [0.0, 6.37, 24.76], [1.41, 4.7, 25.65], [4.19, 4.7, 25.66], [2.83, 1.2, 25.6], [0.0, 2.98, 26.49], [2.82, 5.09, 27.42], [4.17, 3.46, 28.07], [1.5, 3.42, 28.04], [0.04, 0.01, 28.22], [2.84, 1.75, 28.49], [2.81, 7.43, 7.27], [4.14, 12.68, 7.71], [1.48, 12.68, 7.71], [5.62, 9.07, 7.53], [2.81, 11.05, 8.4], [5.63, 13.21, 9.24], [1.43, 11.44, 10.17], [4.2, 11.44, 10.17], [2.81, 7.99, 10.16], [5.63, 9.81, 10.9], [2.81, 12.01, 11.94], [4.22, 10.31, 12.73], [1.41, 10.31, 12.73], [0.0, 13.79, 12.73], [2.81, 8.62, 13.52], [0.0, 10.87, 14.52], [1.41, 9.17, 15.3], [4.22, 9.17, 15.3], [2.81, 12.65, 15.3], [5.63, 7.48, 16.09], [2.81, 9.73, 17.09], [4.22, 8.03, 17.88], [1.41, 8.03, 17.88], [0.0, 11.51, 17.88], [2.81, 13.28, 18.66], [0.0, 8.59, 19.66], [1.41, 13.84, 20.45], [4.22, 13.84, 20.45], [2.81, 10.37, 20.45], [5.63, 12.14, 21.24], [2.81, 7.45, 22.23], [4.22, 12.7, 23.02], [1.41, 12.7, 23.02], [0.0, 9.22, 23.02], [2.83, 11.01, 23.82], [0.01, 13.2, 24.85], [1.45, 11.59, 25.57], [4.21, 11.6, 25.55], [2.8, 8.05, 25.66], [0.04, 9.82, 26.62], [2.82, 12.07, 27.3], [4.13, 10.46, 28.02], [1.49, 10.5, 28.1], [5.56, 7.27, 28.67], [2.86, 8.88, 28.79], [0.88, 0.69, 48.7], [3.69, 4.94, 48.71], [4.86, 1.48, 47.83], [2.04, 4.13, 47.82], [3.4, 2.67, 47.72], [0.58, 2.96, 47.72], [2.18, 4.75, 46.05], [4.99, 0.87, 46.05], [4.04, 3.06, 44.74], [1.22, 2.56, 44.74], [2.57, 4.02, 44.32], [5.38, 1.6, 44.32], [0.69, 4.79, 43.46], [3.5, 0.84, 43.46], [2.42, 3.15, 42.4], [5.23, 2.47, 42.4], [0.53, 3.93, 41.54], [3.36, 1.71, 41.53], [4.67, 4.84, 41.13], [1.86, 0.77, 41.15], [3.81, 2.39, 39.81], [0.99, 3.22, 39.81], [0.12, 0.78, 38.48], [2.92, 4.85, 38.47], [4.25, 1.69, 38.08], [1.43, 3.9, 38.08], [2.37, 2.47, 37.21], [5.19, 3.15, 37.21], [4.13, 0.82, 36.16], [1.29, 4.78, 36.16], [2.23, 1.61, 35.34], [5.06, 4.02, 35.29], [0.75, 2.52, 34.88], [3.58, 3.07, 34.87], [5.5, 4.71, 33.55], [2.76, 0.82, 33.67], [1.85, 3.16, 32.18], [4.63, 2.57, 31.79], [0.04, 4.11, 31.77], [2.84, 1.6, 31.97], [4.16, 5.02, 31.07], [1.31, 0.82, 31.2], [0.88, 5.32, 48.7], [3.69, 9.57, 48.71], [4.86, 6.11, 47.83], [2.04, 8.76, 47.82], [3.4, 7.3, 47.72], [0.58, 7.58, 47.72], [2.18, 9.38, 46.05], [4.99, 5.5, 46.05], [4.04, 7.69, 44.74], [1.22, 7.19, 44.74], [2.57, 8.65, 44.32], [5.38, 6.23, 44.32], [0.69, 9.41, 43.46], [3.5, 5.46, 43.46], [2.42, 7.78, 42.4], [5.23, 7.1, 42.4], [0.53, 8.55, 41.54], [3.36, 6.34, 41.53], [4.67, 9.47, 41.13], [1.86, 5.4, 41.15], [3.81, 7.02, 39.81], [0.99, 7.85, 39.81], [0.12, 5.4, 38.48], [2.92, 9.48, 38.47], [4.25, 6.32, 38.08], [1.43, 8.53, 38.08], [2.37, 7.1, 37.21], [5.19, 7.78, 37.21], [4.11, 5.45, 36.16], [1.27, 9.41, 36.14], [2.23, 6.25, 35.3], [5.06, 8.67, 35.18], [0.74, 7.18, 34.87], [3.55, 7.7, 34.91], [5.26, 9.22, 33.4], [2.69, 5.5, 33.61], [0.87, 7.08, 32.07], [3.59, 7.51, 31.57], [5.5, 8.51, 31.55], [2.65, 5.96, 31.77], [3.9, 9.83, 30.69], [1.34, 5.07, 30.65], [0.88, 9.95, 48.7], [3.69, 0.31, 48.71], [4.86, 10.74, 47.83], [2.04, 13.39, 47.82], [3.4, 11.93, 47.72], [0.58, 12.21, 47.72], [2.18, 0.13, 46.05], [4.99, 10.13, 46.05], [4.04, 12.32, 44.74], [1.22, 11.82, 44.74], [2.57, 13.28, 44.32], [5.38, 10.86, 44.32], [0.69, 0.16, 43.46], [3.5, 10.09, 43.46], [2.42, 12.41, 42.4], [5.23, 11.73, 42.4], [0.53, 13.18, 41.54], [3.36, 10.97, 41.53], [4.67, 0.22, 41.13], [1.86, 10.03, 41.15], [3.81, 11.65, 39.81], [0.99, 12.48, 39.81], [0.12, 10.03, 38.48], [2.92, 0.23, 38.47], [4.25, 10.95, 38.08], [1.43, 13.16, 38.08], [2.37, 11.73, 37.21], [5.19, 12.41, 37.21], [4.11, 10.09, 36.13], [1.29, 0.15, 36.16], [2.24, 10.85, 35.31], [5.06, 13.27, 35.25], [0.74, 11.79, 34.89], [3.57, 12.33, 34.87], [5.54, 0.04, 33.5], [2.56, 10.13, 33.58], [1.47, 12.12, 31.5], [4.33, 11.9, 32.14], [5.56, 13.38, 31.68], [2.8, 10.84, 31.84], [4.0, 0.28, 31.0], [1.26, 9.57, 31.04]], "largest_force_eV_per_A": 0.068}, "notes_on_the_results": {"warnings": ["Spin–orbit coupling may close or invert Bi₂O₂Te's gap, so its edges may be out by a few tenths of an eV.", "In r²SCAN's narrower gaps the two crystals' bands overlap, so charge that passes between them may make the offsets too small.", "The joined cell has rearranged, moving an atom of O in Nb₂O₅ by 1.3 Å, and another search could end elsewhere.", "Alone, the slab of Nb₂O₅ has rearranged, moving an atom of O by 1.3 Å, much as in the joined cell. Its bare levels are that slab's, and the work is measured against it.", "The comparison with measurements had no search of the whole zone, and took every spin–orbit shift from r²SCAN, so it doesn't test how the edges of Bi₂O₂Te are found here."]}, "run_times": ["structure search with the learned potential PET-MAD and D3 (216 atoms): 596 s on 16 vCPUs (AMD EPYC).", "r²SCAN+rVV10 potentials and edges of a bulk crystal in our DFT code, 2 runs (5 to 14 atoms): 5 to 8 s each on 16 vCPUs (Intel Xeon).", "HSE06 band edges of a bulk crystal in our DFT code, 2 runs (5 to 14 atoms): 6 to 19 s each on 16 vCPUs (AMD EPYC, Intel Xeon).", "r²SCAN+rVV10 relaxation of a slab in our DFT code, 3 runs (90 to 216 atoms): 179 to 1,146 s each on 16 vCPUs (Intel Xeon).", "r²SCAN+rVV10 single point of a slab in our DFT code, 3 runs (90 to 216 atoms): 81 to 549 s each on 16 vCPUs (Intel Xeon).", "HSE06 band edges of Bi₂O₂Te, at listed points and over the zone, in our DFT code (5 atoms): 12 s on 16 vCPUs (AMD EPYC).", "HSE06 band edges of Bi₂O₂Te over the zone, without and with spin–orbit coupling, each started from r²SCAN, in our DFT code (5 atoms): 234 s on 16 vCPUs (Intel Xeon).", "HSE06 band edges of Nb₂O₅, at listed points and over the zone, in our DFT code (14 atoms): 18 s on 16 vCPUs (AMD EPYC)."]}